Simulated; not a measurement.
{"reaction": "Ni(tmeda)Cl2 + CH3CH(CH3)OH → Ni(CH3CH(CH3)O)(tmeda)Cl + HCl", "what": "Protolysis in the gas: the CH3CH(CH3)O of CH3CH(CH3)OH takes the place of Cl on Ni, and that leaves with its H.", "abbreviations": {"tmeda": "tetramethylethylenediamine, C6H16N2", "CH3CH(CH3)O": "isopropoxide"}, "about": "One reaction of two uncharged molecules in the gas. The first is a precursor for atomic layer or chemical vapour deposition, a fragment of one or the product of its earlier exchanges, and the other a co-reactant, etchant, by-product or radical that it may meet. Such reactions run where doses overlap, and are only analogues of those on a surface. The reaction was listed by rule, so the same pair may react faster in another way, and its molecules may never have been made. Each is taken as a monomer, though some, such as BH3 and many of Al's, dimerise. Formulas show which atoms are joined, and no multiple bonds.", "method": {"program": "PySCF 2.15.1, in Gaussian basis sets with density fitting. Elements beyond Kr have scalar-relativistic core potentials, and lighter ones no relativity.", "search": "The learned potential OrbMol-v2 searched each molecule's shapes, conformers and spins. It sought the path from random guesses with the bonds half made, and by drawing the free molecules together, and followed each saddle down on both sides. Isomers of one complex are taken to interconvert freely.", "structures": "The lowest few forms of each molecule and the lowest path's saddles were relaxed in ωB97X-D3(BJ), in def2-TZVP with def2-SVP on C and H. So were that path's intermediates, and the reactants' complex and the deepest one where the potential binds them by over 34 kJ/mol, in one whole spin. That functional also gave the harmonic vibrations (by finite differences), the dipoles, the Mayer bond orders and the Hirshfeld charges, whose free atoms are spherical, spin-restricted Hartree–Fock ones.", "energies": "Single points on those structures in def2-TZVPD, with no counterpoise correction. ωB97M-V is the main method, and each molecule has the spin that is lowest in it. Open shells are unrestricted, and so is a singlet saddle, pair's complex or molecule with a partly filled d shell, where ωB97X-D3(BJ) finds that lower. Those states were tested for stability only in that functional, from which the others start. The d⁰ molecules of Cr, Ru and Os were tested too, unless a doubt says otherwise, but are taken as open shells only where all four functionals prefer that by 8 kJ/mol or more, since exact exchange favours it. Other singlet molecules are restricted and untested. r²SCAN has no exact exchange, and usually puts barriers too low. Spin–orbit coupling is left out, but for the levels of free O, OH and halogen atoms, which are from separate first-order PBE0 runs in our DFT code.", "thermal_terms": "Ideal gases at 1 bar, of rigid rotors with unscaled harmonic vibrations, each in one conformer. The entropy of modes under about 100 cm⁻¹ is damped by Grimme's formula. All the methods share these terms.", "rates": "Transition-state theory from the free reactants over each saddle, with Eckart's tunnelling. That is in series with their meeting, as hard spheres 5 Å across, and with the products' parting, by detailed balance with such a meeting (or for a single product, with its falling apart at kT/h). They're forward rates, in the limit of high pressure, with any complex in a steady state. An error of 10 kJ/mol changes one eightfold at 300 °C. The shared entropies' error can be tenfold too, and isn't in the spread."}, "known_errors": ["Against measurements on small molecules, ωB97M-V missed three of our five marks. Its reaction enthalpies are off by 7 kJ/mol on average (8%) in 27 cases with no transition metal, which passed, and by 20 (24%) in 14 with one, which missed. Its 16 rates of abstraction are off threefold on average, which passed. Its 12 other rates are off twentyfold, and their changes between like cases by 106%, which missed. The worst are its only two of transition metals: Ti(NMe2)4 with NH3 is ten million times too slow, for no known reason, and Fe(CO)4 with H2, which changes spin, 20,000 times too fast. Its 20 activation energies are off by 7 kJ/mol (42%), which missed. In that order CCSD(T), which lacks that Ti case, is off by 6%, 16%, elevenfold, eightfold and 21%. Four more cases have no calculated rate. Nearly all the rates are of silanes and germanes, and none is of Mo, W, Ru, Rh or Ir, nor of an exchange between centres, a silylation, an addition to an oxo or a transfer of O.", "In 47 random cases with a rate, most of them small, a separate search from other random starts gave one over ten times higher in 1 (2%), by 300,000 times, and over ten times lower in 2.", "DFT refines only the potential's lowest saddle for a stage, unless that fails. "], "molecules": {"Ni(tmeda)Cl2": {"spin": "triplet", "reacting_bonds": ["Ni–Cl 2.21 Å, order 0.83"], "charges_e": ["Ni +0.28"], "dipole_D": 8.09, "symmetry_number": 2}, "CH3CH(CH3)OH": {"spin": "singlet", "reacting_bonds": ["H–O 0.96 Å, order 0.98"], "dipole_D": 1.7, "symmetry_number": 1}, "Ni(CH3CH(CH3)O)(tmeda)Cl": {"spin": "triplet", "other_spins_over_it_kJ_mol": {"singlet": {"ωB97M-V": 40.5, "PW6B95-D3(BJ)": 33.3, "PBE0-D3(BJ)": 38.8, "r²SCAN-D4": 23.0}}, "reacting_bonds": ["Ni–O 1.87 Å, order 0.73"], "charges_e": ["Ni +0.30"], "dipole_D": 6.5, "symmetry_number": 1}, "HCl": {"spin": "singlet", "reacting_bonds": ["H–Cl 1.28 Å, order 0.99"], "dipole_D": 1.26, "symmetry_number": 1}}, "reaction_enthalpy_at_298_K_kJ_mol": {"ωB97M-V": 94.8, "PW6B95-D3(BJ)": 95.1, "PBE0-D3(BJ)": 99.9, "r²SCAN-D4": 90.5, "range": "9.4 kJ/mol, 10% of their mean size", "signs": "agree"}, "of_which_zero_point_kJ_mol": -13.3, "reaction_entropy_at_298_K_J_mol_K": -38.6, "ωB97M-V_reaction_free_energy_at_1_bar_kJ_mol": {"100 °C": 109.8, "200 °C": 114.5, "300 °C": 119.2, "400 °C": 124.0}, "paths": [{"whole_spin": "triplet", "tries": 76, "path": "The lowest found. A lower one may exist.", "stages": [{"no_barrier": "On the potential the free products can fall together into the reactants' complex with no barrier. ωB97X-D3(BJ) single points at 19 places on that approach, from +8 to -178 kJ/mol over those molecules in their lowest spins, show none over 4 kJ/mol, though one between two of them wouldn't show, and that functional and basis tend to bind more than ωB97M-V does."}], "lowest_complexes_found": [{"what": "the reactants' complex", "enthalpy_over_the_free_reactants_at_298_K_kJ_mol": {"ωB97M-V": -64.9, "PW6B95-D3(BJ)": -62.6, "PBE0-D3(BJ)": -57.8, "r²SCAN-D4": -60.1, "range": "7.1 kJ/mol, 12% of their mean size", "signs": "agree"}, "entropy_at_298_K_J_mol_K": -190.3, "parting": ["Ni–Cl 2.30 Å, order 0.71", "H–O 0.97 Å, order 0.91"], "forming": ["Ni–O 2.21 Å, order 0.27", "H–Cl 2.29 Å, order 0.09"], "charge_on_the_first_reactants_atoms_e": -0.1, "spin_on_them": 1.95}]}], "rates": {"no_saddle": "The methods enter only by the reaction's free energy, so their agreement says nothing of the rate's error.", "°C": [100, 200, 300, 400], "log10_rate_constant_cm3_per_molecule_and_s": {"ωB97M-V": [-24.8, -22.0, -20.2, -18.9], "PW6B95-D3(BJ)": [-24.8, -22.0, -20.2, -18.9], "PBE0-D3(BJ)": [-25.5, -22.6, -20.7, -19.3], "r²SCAN-D4": [-24.2, -21.5, -19.8, -18.6], "range": [1.3, 1.1, 0.9, 0.7]}, "ωB97M-V_log10_chance_per_collision": [-15.3, -12.6, -10.8, -9.5], "ωB97M-V_limited_at_300_°C_by": "the products' parting, so this is only a ceiling, and the need to line up can make the real rate far lower"}, "run_times": ["search over shapes, conformers and spins, with the learned potential OrbMol-v2, 2 runs (27 to 37 atoms): 150 to 397 s each on 16 vCPUs (AMD EPYC).", "ωB97X-D3(BJ) relaxations and vibrations, and single points in four functionals, in PySCF, 2 runs (27 to 37 atoms): 5,583 to 22,869 s each on 16 vCPUs (AMD EPYC, Intel Xeon).", "search over shapes, conformers and spins, with the learned potential OrbMol-v2, 2 runs (2 to 12 atoms): 10 to 19 s each on 4 vCPUs (AMD EPYC).", "ωB97X-D3(BJ) relaxations and vibrations, and single points in four functionals, in PySCF, 2 runs (2 to 12 atoms): 8 to 201 s each on 4 vCPUs (AMD EPYC).", "search for a reaction's path, with the learned potential OrbMol-v2 (39 atoms): 2,720 s on 16 vCPUs (AMD EPYC).", "ωB97X-D3(BJ) single points along a path, in PySCF (39 atoms): 3,698 s on 32 vCPUs (AMD EPYC).", "ωB97X-D3(BJ) relaxation of a complex, its vibrations, and single points in four functionals, in PySCF (39 atoms): 16,469 s on 32 vCPUs (Intel Xeon)."]}